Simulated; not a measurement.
{"property": "segregation of a dopant, solute or vacancy to a planar fault", "host": "Ta", "host_structure": "bcc", "fault": "top of the slip by 1/2[1 -1 1] on (1 1 0)", "guest": "Rh on a site of Ta", "series": ["Guests on sites of Ta at the top of the slip by 1/2[1 -1 1] on (1 1 0) in bcc Ta"], "definition": "A segregation energy is that of the cell with the guest at a site, less that with it at the reference, 10.6 Å from the fault's middle. A negative one means that the fault binds the guest. The crystal has slipped by 0.50 of the vector, where its energy is highest, so a negative one lowers the barrier to slip.", "method": "r²SCAN, with plane waves and PAW, in a fixed periodic cell of 108 sites, in which the faults lie 21 Å apart and the guest 9.3 Å from its images. The learned potential PET-MAD, which knows no charge, relaxed 15 starts, with the guest or its neighbours pushed off each site. r²SCAN relaxed every atom, from each ideal site, keeping each start's symmetry, with each atomic plane's centre held sideways. The plane waves faded out smoothly about a cutoff of 450 eV, with Gaussian smearing of 0.2 eV, and energies are taken to zero width. It was relaxed on 4×3×1 k-points, and its energy is on 7×6×2 (generalised). The DFT code's search for lower electronic states ran on each final structure, on the coarser mesh, and included magnetic ones. PBEsol and RPBE repeated the main sites as single points on r²SCAN's structures, at 360 and 360 eV. The structures were scaled by 0.993 for PBEsol and 1.010 for RPBE, which brings the pure host to that functional's own volume. There is no spin–orbit coupling, and no vibration or temperature. Neighbours are listed out to 3.49 Å, or to 1.22 times the nearest one's distance if that is more.", "known_errors": "These segregation energies haven't been checked against measurements. Wider or longer cells, or denser k-meshes, moved the energies of ten substitutional solutes in nonmagnetic elemental metals by 0.005 eV (5%) on average, and at most by 0.02. Larger cells weren't tried in compounds. A search with three times the starts and no symmetry changed one of 13 cases drawn at random, none of them an interstitial, by over 0.01 eV. That was Ni in TiN, by 0.06, which can leave its site in several directions. A metal's expansion is an estimate, corrected by the finer mesh's stress and a guessed stiffness, and can differ by 0.05 Å from its relaxed structure's.", "segregation_energy_on_the_site_nearest_the_fault's_middle_eV": {"r2SCAN": 0.17, "PBEsol": 0.202, "RPBE": 0.154}, "agreement": "The methods agree on the sign. They span 0.048, or 27% of their mean size.", "lowest_site_near_the_fault": {"height_ang": -5.91, "segregation_energy_eV": {"r2SCAN": 0.023, "PBEsol": 0.024, "RPBE": 0.022}}, "sites": [{"height_ang": -1.24, "segregation_energy_eV": {"r2SCAN": 0.17, "PBEsol": 0.202, "RPBE": 0.154}, "r2SCAN": {"without_the_guest": {"neighbours_ang": "6 Ta at 2.863, 2 Ta at 2.870, 2 Ta at 3.305, 2 Ta at 3.312", "bader_charge_e": -0.02}, "neighbours_ang": "2 Ta at 2.720, 2 Ta at 2.738, 1 Ta at 2.861, 1 Ta at 2.869, 2 Ta at 2.899, 2 Ta at 3.256, 1 Ta at 3.329, 1 Ta at 3.336", "move_off_the_site_ang": 0.14, "bader_charge_e": -1.5, "segregation_on_the_coarser_mesh_eV": 0.189}}, {"height_ang": -3.59, "segregation_energy_eV": {"r2SCAN": 0.168, "PBEsol": 0.168, "RPBE": 0.144}, "r2SCAN": {"without_the_guest": {"neighbours_ang": "2 Ta at 2.848, 4 Ta at 2.862, 2 Ta at 2.870, 2 Ta at 3.292, 2 Ta at 3.305, 2 Ta at 3.312", "bader_charge_e": 0.02}, "neighbours_ang": "2 Ta at 2.796, 1 Ta at 2.823, 1 Ta at 2.829, 2 Ta at 2.837, 1 Ta at 2.856, 1 Ta at 2.861, 2 Ta at 3.294, 2 Ta at 3.330, 1 Ta at 3.347, 1 Ta at 3.352", "move_off_the_site_ang": 0.03, "bader_charge_e": -1.45, "segregation_on_the_coarser_mesh_eV": 0.177}}, {"height_ang": -5.91, "segregation_energy_eV": {"r2SCAN": 0.023, "PBEsol": 0.024, "RPBE": 0.022}, "r2SCAN": {"without_the_guest": {"neighbours_ang": "2 Ta at 2.848, 4 Ta at 2.862, 2 Ta at 2.867, 2 Ta at 3.292, 4 Ta at 3.307", "bader_charge_e": 0.01}, "neighbours_ang": "2 Ta at 2.814, 4 Ta at 2.830, 2 Ta at 2.834, 2 Ta at 3.314, 2 Ta at 3.325, 2 Ta at 3.332", "move_off_the_site_ang": 0.01, "bader_charge_e": -1.48, "segregation_on_the_coarser_mesh_eV": 0.036}}, {"height_ang": -8.25, "segregation_energy_eV": {"r2SCAN": -0.003}, "r2SCAN": {"without_the_guest": {"neighbours_ang": "6 Ta at 2.862, 2 Ta at 2.867, 6 Ta at 3.306", "bader_charge_e": 0.0}, "neighbours_ang": "5 Ta at 2.827, 3 Ta at 2.830, 2 Ta at 3.327, 4 Ta at 3.332", "move_off_the_site_ang": 0.0, "bader_charge_e": -1.49, "segregation_on_the_coarser_mesh_eV": 0.015}}, {"height_ang": -10.59, "role": "the reference", "stands_at_eV": 0.0, "r2SCAN": {"without_the_guest": {"neighbours_ang": "8 Ta at 2.862, 6 Ta at 3.305", "bader_charge_e": 0.0}, "neighbours_ang": "6 Ta at 2.827, 2 Ta at 2.831, 6 Ta at 3.329", "move_off_the_site_ang": 0.0, "bader_charge_e": -1.48}}], "change_in_the_fault's_energy_for_each_percent_of_those_sites_mJ_per_m2": {"about": "It's an estimate for dilute guests spread at random, with no segregation. One part sums the energies on the 6 atomic planes of Ta nearest the fault, and is uncertain by about 0.6, from the reference alone. The other is from the fault's own stress, as each per cent changes the lattice by −0.1%, taken as alike along all axes.", "r2SCAN": 13.8, "its_parts": {"from_the_sites": 15.0, "from_the_lattice": -1.2}}, "relaxation_volume_at_the_reference_from_the_cell's_pressure_r2SCAN_ang3": -5.4, "clean_fault_r2SCAN": {"energy_mJ_per_m2": 765, "expansion_along_the_normal_ang": 0.14, "volume_for_each_site_ang3": 18.17}, "perfect_crystal_r2SCAN": {"space_group": "Im-3m (229)", "unstrained_cell_to_which_the_indices_refer": {"a_ang": 3.305, "b_ang": 3.305, "c_ang": 3.305, "alpha": 90.0, "beta": 90.0, "gamma": 90.0}, "bulk_modulus_at_fixed_shape_and_sites_GPa": 200}, "structures_r2SCAN": {"about": "The atoms are those nearest the guest, in Å from it, with z along the fault's normal.", "cell_ang": [[7.633, -5.397, 0.0], [1.908, 10.794, 0.0], [-1.431, 0.0, 21.175]], "at_a_height_of_-1.24_ang": ["Rh 0.000 0.000 0.000", "Ta -0.928 2.551 0.156", "Ta 0.917 -2.558 0.153", "Ta 0.953 1.330 -2.194", "Ta -0.961 -1.333 -2.191", "Ta 2.859 0.011 0.097", "Ta -2.868 -0.017 0.098", "Ta -1.393 -0.012 2.543", "Ta 1.386 0.009 2.547", "Ta 1.929 -1.368 -2.239", "Ta -1.934 1.363 -2.238", "Ta 1.922 2.714 0.161", "Ta -1.930 -2.716 0.164", "Ta 0.478 2.745 2.645", "Ta -0.485 -2.759 2.646", "Ta 2.368 -2.711 2.602", "Ta -2.379 2.714 2.604", "Ta -0.002 -0.003 -4.523", "Ta -0.004 4.025 -2.179", "Ta -0.005 -4.028 -2.177", "Ta 3.814 1.347 -2.190", "Ta -3.823 -1.353 -2.188", "Ta -3.821 2.695 0.144", "Ta -4.253 -0.005 2.613", "Ta 3.333 2.693 2.633", "Ta -3.343 -2.698 2.632", "Ta -0.486 1.340 4.942", "Ta 0.479 -1.347 4.943"], "at_the_reference": ["Rh 0.000 0.000 0.000", "Ta 0.944 1.335 -2.305", "Ta -0.944 -1.335 2.305", "Ta 0.944 1.335 2.306", "Ta -0.944 -1.335 -2.306", "Ta 2.828 -0.005 -0.001", "Ta -2.828 0.005 0.001", "Ta -0.946 2.668 0.000", "Ta 0.946 -2.668 0.000", "Ta -1.922 1.361 2.352", "Ta -1.922 1.360 -2.352", "Ta 1.922 -1.360 2.352", "Ta 1.922 -1.361 -2.352", "Ta 1.925 2.720 0.000", "Ta -1.925 -2.720 0.000", "Ta 0.000 0.001 -4.655", "Ta 0.000 -0.001 4.655", "Ta 3.805 1.342 2.322", "Ta -3.805 -1.342 -2.322", "Ta -0.002 4.036 2.322", "Ta -0.003 4.035 -2.323", "Ta 0.003 -4.035 2.323", "Ta 0.002 -4.036 -2.322", "Ta 3.806 1.344 -2.323", "Ta -3.806 -1.344 2.323", "Ta 3.816 -2.699 0.000"]}, "run_times": ["r²SCAN relaxation of the perfect crystal, in the DFT code (1 atoms): 18 s on 8 vCPUs (AMD EPYC).", "r²SCAN single points of the perfect crystal, in the DFT code (9 atoms): 131 s on 8 vCPUs (AMD EPYC).", "r²SCAN relaxations and single points along a slip, in the DFT code (9 atoms): 742 s on 16 vCPUs (AMD EPYC).", "a search of a guest's sites and forms on the learned potential PET-MAD (108 atoms): 35 s on 16 vCPUs (AMD EPYC).", "r²SCAN runs of the wide cell without a guest, in the DFT code, 2 runs (108 atoms): 597 to 974 s each on 16 vCPUs (AMD EPYC, Intel Xeon).", "r²SCAN relaxation and single point of a guest at one site, in the DFT code, 4 runs (108 atoms): 87 to 98 s each on one H100.", "r²SCAN relaxation and single point of a guest at one site, in the DFT code (108 atoms): 7,742 s on 16 vCPUs (AMD EPYC 9755).", "PBEsol search for the perfect crystal's volume, in the DFT code (1 atoms): 7 s on 8 vCPUs (AMD EPYC).", "PBEsol single points on r²SCAN's structures, in the DFT code, 4 runs (108 atoms): 1,008 to 2,850 s each on 16 vCPUs (AMD EPYC, Intel Xeon, Intel Xeon 6975P-C).", "RPBE search for the perfect crystal's volume, in the DFT code (1 atoms): 6 s on 8 vCPUs (AMD EPYC).", "RPBE single points on r²SCAN's structures, in the DFT code, 4 runs (108 atoms): 1,061 to 5,745 s each on 16 vCPUs (AMD EPYC, AMD EPYC 9755, Intel Xeon)."]}